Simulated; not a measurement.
{"series": "Wet etching by HF₂⁻, with 4 further water molecules: MO₂(OH)–OMO₂OH", "what_changes": "the element M", "about": "These values are gathered from the members' own records, and the series may have further members that aren't given here. A pair of members is compared in the methods that have both. The methods disagree on it if two put it in opposite orders, each by more than any stated margin, and it's otherwise too close to tell if one is within that margin. Signs are counted likewise. A percentage is null where the mean size is within the margin. Agreement between methods doesn't show that they're right.", "quantities": [{"quantity": "the free-energy barrier at 25 °C, in kJ/mol, as the largest rise from the separate reactants, their complex or an intermediate", "methods_and_checks": ["Each cluster is a free molecule, whose name gives the bond that breaks after a dash, or as atoms 1 and 2 of its SMILES, and one step's rate isn't a film's etch rate. The functionals' values are def2-TZVPD single points by PySCF 2.15.1, in SMD water unless another continuum is named, on B3LYP-D4's structures, which a learned potential proposed, and with B3LYP-D4's vibrations. Any CCSD(T) is Psi4 1.11's DLPNO, with MP2's correction to the basis limit and ωB97M-V's solvation. The separate reactants are the cluster alone, and the etchant with its waters, each at 1 mol/L but for water, which is pure. Every method's barrier is along the path whose top is the lowest found by ωB97M-V, though it may start from a minimum beside that path, and every method's highest free energy is on that same path, which needn't be the lowest by the other methods. These calculations missed their check against measurements. ωB97M-V's barriers are 13 kJ/mol (17%) off on average for molecules in water, and order 49 of 53 clearly different pairs rightly, but its differences are about as far off as the measured ones are large. Against films' etch rates it's 27 kJ/mol (30%) off for Si, Ge and their compounds, and 44 (54%) too low for metals' oxides. It orders only 24 of 35 clear pairs of films rightly, and wrongly makes nitride faster than silica in dilute HF, and Ge slower than Si in H₂O₂.", "A metal starts with at most four neighbours here, fewer than it has in many solids, and so may react far more easily than its film. Its levels include its uptake of water, which is taken to be fast, so they aren't like for like with a nonmetal's. It can take up only the case's own few waters, which it shares with any second metal, so it may still have too few."], "members": [{"member": "MoO₂(OH)–OMoO₂OH", "note": "Binding first.", "ωB97M-V": 27.1, "PBE0-D3(BJ)": 27.5, "r²SCAN-D4": 28.0, "LC-ωPBE-D3(BJ)": 26.3, "ωB97M-V in C-PCM": 37.5}, {"member": "WO₂(OH)–OWO₂OH", "note": "Binding first.", "ωB97M-V": 56.9, "PBE0-D3(BJ)": 43.7, "r²SCAN-D4": 47.2, "LC-ωPBE-D3(BJ)": 51.9, "ωB97M-V in C-PCM": 71.4}], "agreement": {"margin": 4.0, "all methods": {"on_each_member's_sign": {"agree": 2, "disagree": 0}, "on_each_pair's_order": {"agree": 1, "disagree": 0}}, "PBE0-D3(BJ) against ωB97M-V": {"on_each_member's_sign": {"agree": 2, "disagree": 0}, "on_each_pair's_order": {"agree": 1, "disagree": 0}, "mean_difference": -6.4, "mean_absolute_difference_as_percent_of_the_mean_size": 16.2, "mean_absolute_difference_in_changes_between_members_as_percent_of_their_mean_size": 45.6}, "r²SCAN-D4 against ωB97M-V": {"on_each_member's_sign": {"agree": 2, "disagree": 0}, "on_each_pair's_order": {"agree": 1, "disagree": 0}, "mean_difference": -4.4, "mean_absolute_difference_as_percent_of_the_mean_size": 12.6, "mean_absolute_difference_in_changes_between_members_as_percent_of_their_mean_size": 35.6}, "LC-ωPBE-D3(BJ) against ωB97M-V": {"on_each_member's_sign": {"agree": 2, "disagree": 0}, "on_each_pair's_order": {"agree": 1, "disagree": 0}, "mean_difference": -2.9, "mean_absolute_difference_as_percent_of_the_mean_size": 6.9, "mean_absolute_difference_in_changes_between_members_as_percent_of_their_mean_size": 14.1}, "ωB97M-V in C-PCM against ωB97M-V": {"on_each_member's_sign": {"agree": 2, "disagree": 0}, "on_each_pair's_order": {"agree": 1, "disagree": 0}, "mean_difference": 12.5, "mean_absolute_difference_as_percent_of_the_mean_size": 29.6, "mean_absolute_difference_in_changes_between_members_as_percent_of_their_mean_size": 13.8}}}, {"quantity": "the path's highest free energy above the separate reactants at 25 °C, in kJ/mol", "methods_and_checks": ["Each cluster is a free molecule, whose name gives the bond that breaks after a dash, or as atoms 1 and 2 of its SMILES, and one step's rate isn't a film's etch rate. The functionals' values are def2-TZVPD single points by PySCF 2.15.1, in SMD water unless another continuum is named, on B3LYP-D4's structures, which a learned potential proposed, and with B3LYP-D4's vibrations. Any CCSD(T) is Psi4 1.11's DLPNO, with MP2's correction to the basis limit and ωB97M-V's solvation. The separate reactants are the cluster alone, and the etchant with its waters, each at 1 mol/L but for water, which is pure. Every method's barrier is along the path whose top is the lowest found by ωB97M-V, though it may start from a minimum beside that path, and every method's highest free energy is on that same path, which needn't be the lowest by the other methods. These calculations missed their check against measurements. ωB97M-V's barriers are 13 kJ/mol (17%) off on average for molecules in water, and order 49 of 53 clearly different pairs rightly, but its differences are about as far off as the measured ones are large. Against films' etch rates it's 27 kJ/mol (30%) off for Si, Ge and their compounds, and 44 (54%) too low for metals' oxides. It orders only 24 of 35 clear pairs of films rightly, and wrongly makes nitride faster than silica in dilute HF, and Ge slower than Si in H₂O₂.", "A metal starts with at most four neighbours here, fewer than it has in many solids, and so may react far more easily than its film. Its levels include its uptake of water, which is taken to be fast, so they aren't like for like with a nonmetal's. It can take up only the case's own few waters, which it shares with any second metal, so it may still have too few."], "members": [{"member": "MoO₂(OH)–OMoO₂OH", "ωB97M-V": 10.9, "PBE0-D3(BJ)": -6.6, "r²SCAN-D4": -16.5, "LC-ωPBE-D3(BJ)": 11.3, "ωB97M-V in C-PCM": -10.2}, {"member": "WO₂(OH)–OWO₂OH", "ωB97M-V": -39.5, "PBE0-D3(BJ)": -27.5, "r²SCAN-D4": -51.9, "LC-ωPBE-D3(BJ)": -36.9, "ωB97M-V in C-PCM": -88.7}], "agreement": {"margin": 4.0, "all methods": {"on_each_member's_sign": {"agree": 1, "disagree": 1}, "on_each_pair's_order": {"agree": 1, "disagree": 0}}, "PBE0-D3(BJ) against ωB97M-V": {"on_each_member's_sign": {"agree": 1, "disagree": 1}, "on_each_pair's_order": {"agree": 1, "disagree": 0}, "mean_difference": -2.75, "mean_absolute_difference_as_percent_of_the_mean_size": 58.5, "mean_absolute_difference_in_changes_between_members_as_percent_of_their_mean_size": 58.5}, "r²SCAN-D4 against ωB97M-V": {"on_each_member's_sign": {"agree": 1, "disagree": 1}, "on_each_pair's_order": {"agree": 1, "disagree": 0}, "mean_difference": -19.9, "mean_absolute_difference_as_percent_of_the_mean_size": 79.0, "mean_absolute_difference_in_changes_between_members_as_percent_of_their_mean_size": 29.8}, "LC-ωPBE-D3(BJ) against ωB97M-V": {"on_each_member's_sign": {"agree": 2, "disagree": 0}, "on_each_pair's_order": {"agree": 1, "disagree": 0}, "mean_difference": 1.5, "mean_absolute_difference_as_percent_of_the_mean_size": 6.0, "mean_absolute_difference_in_changes_between_members_as_percent_of_their_mean_size": 4.4}, "ωB97M-V in C-PCM against ωB97M-V": {"on_each_member's_sign": {"agree": 1, "disagree": 1}, "on_each_pair's_order": {"agree": 1, "disagree": 0}, "mean_difference": -35.2, "mean_absolute_difference_as_percent_of_the_mean_size": 139.5, "mean_absolute_difference_in_changes_between_members_as_percent_of_their_mean_size": 55.8}}}]}